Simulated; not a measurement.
{"property": "nucleation of a metal on a surface: a small cluster", "metal": "Ta", "atoms": 3, "substrate": "monolayer 1T-SnS₂", "series": ["Ta clusters on monolayer 1T-SnS₂, by the number of atoms", "Clusters of 3 atoms on monolayer 1T-SnS₂, by the metal", "Clusters of 3 Ta atoms, by the substrate"], "slab": "It's one free-standing layer. Its cell has 48 atoms.", "method": "Plane-wave PAW DFT, with a dipole correction, a 2×2 k-mesh and 0.03 eV of Gaussian smearing, from which the energies are extrapolated to none. r²SCAN+rVV10 (cutoff 450 eV) chose the structures. PBEsol (420 eV) and rev-vdW-DF2 (420 eV) relaxed those again wherever they give a value, with no wider search. Each of these has its own lattice constant. In the DFT code each final energy had a search for lower electronic states with collinear spins, which doesn't try every magnetic order. There is no spin–orbit, zero-point or thermal term, and no vibrations were calculated. The free atom is in each method's lowest state, which needn't be the real atom's.", "search": "The learned potentials PET-MAD-S v1.6.0 and PET-OMat-S v1.0.0 (with D3) and a third one relaxed 530 random, grown and altered starts, and any that split or came within 4.3 Å of its periodic image was dropped. r²SCAN+rVV10 at 450 eV on a 1×1 k-mesh shifted off Γ began to relax 8 of their low structures, and went on with 2, of which 1 had the full settings. A potential also chose some of the relaxations' steps, but every structure here ends on DFT's own forces (at most 0.06 eV/Å, or 0.08 in the other relaxed methods).", "definitions": "On the learned potentials most of this metal's clusters break bonds of this surface, so flat and heaped ones aren't compared. The energies are of the lowest structure that was met by relaxing clusters onto the surface, and include any reaction, so the binding against free atoms is only a lower bound. A positive binding is a gain.", "known_errors": "This method missed our own marks against measurements. In r²SCAN+rVV10, dimers' binding on metals had a median error of 47% (0.09 eV; always guessing the measured median gives 34%), too strong in 6 of 14, with the right sign in 10 of 11 changes over 0.1 eV. Lone atoms' binding, nearly all on metals, had a median error of 26% (0.53 eV; always guessing the measured median gives 15%), too strong in 21 of 26, with the right sign in 48 of 62 changes over 0.1 eV. Whether the flat cluster of six is the lower gave the observed wetting in 50 of 59 pairs, and wrongly said 'wets' in 9 and 'does not wet' in 0, while guessing that metals alone are wetted gets 50. No nitride, silica or passivated face was among these. A search of twice the effort from another seed, on 5 random pairs of this sort, ended over 0.1 eV lower for 3 of 10 structures and as much higher for 1 (by at most 0.6 eV, or 4% of that one's binding against free atoms).", "doubts": ["Some of these results are doubtful; see the notes after them."], "energies_eV": {"binding per atom, against lone adatoms": {"r²SCAN+rVV10": 1.36, "PBEsol": 1.27, "rev-vdW-DF2": 1.31}, "energy per atom over the bulk metal": {"r²SCAN+rVV10": -0.11, "PBEsol": -0.24, "rev-vdW-DF2": -0.58}, "binding per atom, against free atoms": {"r²SCAN+rVV10": 8.41, "PBEsol": 9.18, "rev-vdW-DF2": 8.83}}, "agreement_on_the_sign": {"binding per atom, against lone adatoms": "all 3 methods agree"}, "structures_in_r²SCAN+rVV10": {"surface_cell_ang": [[14.62, 0.0], [7.31, 12.66]], "lowest": {"shape": "a line", "distances_between_neighbours_ang": [3.13, 3.31], "each_atom's_nearest_in_the_slab_ang": ["S 2.15, S 2.37, S 2.38", "S 2.14, S 2.40, S 2.41", "S 2.32, S 2.33, S 2.41, S 2.42"], "heights_over_the_clean_slab's_highest_atom_but_H_ang": [0.2, 1.06, 0.46], "slab_bonds_parted": {"S–Sn": 14}, "largest_move_of_a_slab_atom_but_H_ang": 4.65, "bader_charge_e": 5.51, "atoms'_Hirshfeld_moments_muB": [0.3, 0.0, 0.3], "moment_of_the_cell_muB": 1.0, "highest_filled_and_lowest_empty_level_on_the_mesh_from_the_vacuum_eV": [-5.71, -5.3], "binding_within_the_cluster_lifted_off_and_frozen_eV": 3.27, "binding_of_that_frozen_cluster_to_the_slab_eV": 21.97, "distance_to_its_periodic_image_ang": 9.3, "atoms_from_its_middle_ang": ["Ta 2.86 -1.36 -0.37", "Ta -2.93 1.31 0.49", "Ta 0.07 0.05 -0.12"], "nearest_slab_atoms_ang": ["S -4.17 1.05 2.22", "S 4.39 -1.86 1.05", "S -0.79 1.38 1.57", "S 0.78 -2.09 0.48", "S 2.28 0.96 -0.45", "S -3.12 3.56 -0.35", "S -2.12 -0.82 -0.63", "S -4.74 0.63 -1.15", "Sn 2.59 -3.51 -2.23", "Sn 4.31 -0.53 -2.76", "Sn 0.48 -0.35 -3.00", "Sn -0.92 2.60 -1.86"]}}, "lone_adatom": {"binding_against_the_free_atom_eV": {"r²SCAN+rVV10": 7.05, "PBEsol": 7.91, "rev-vdW-DF2": 7.52}, "in_r²SCAN+rVV10": {"each_atom's_nearest_in_the_slab_ang": ["S 2.15, S 2.37, S 2.37"], "heights_over_the_clean_slab's_highest_atom_but_H_ang": [0.24], "slab_bonds_parted": {"S–Sn": 3}, "largest_move_of_a_slab_atom_but_H_ang": 2.04, "bader_charge_e": 1.7, "atoms'_Hirshfeld_moments_muB": [0.0], "moment_of_the_cell_muB": 1.0, "highest_filled_and_lowest_empty_level_on_the_mesh_from_the_vacuum_eV": [-5.84, -5.56]}}, "free_atom's_unpaired_electrons": {"r²SCAN+rVV10": 3.0, "PBEsol": 3.0, "rev-vdW-DF2": 3.0, "HSE06+D3(BJ)": 3.0}, "bulk_metal_cohesive_energy_eV": {"r²SCAN+rVV10": 8.31, "PBEsol": 8.93, "rev-vdW-DF2": 8.26}, "clean_slab_in_r²SCAN+rVV10": {"band_edges_from_the_vacuum_on_a_3x3_mesh_through_Gamma_eV": [-7.12, -5.16]}, "other_runs": "Those of the lone adatom, the clean slab and the other references are in this pair's record of two atoms, and each smaller cluster's in its own.", "notes_on_the_results": {"doubts": ["On the learned potentials, bonds of the slab parted under 78% of the clusters of four that were let down on it. Such structures are many, so a lower one may well have been missed, for the lone adatom too.", "The program questioned the state or energy of the lone adatom in r²SCAN+rVV10 (unconfirmed_state) and the lone adatom in HSE06+D3(BJ) (unconfirmed_state)."]}, "run_times": ["relaxations with a learned potential, and not DFT, 2 runs (51 atoms): 16 to 20 s each on one shared H100.", "search for a cluster's structures on the learned potential PET-MAD-S v1.6.0 (51 atoms): 517 s on 8 vCPUs (AMD EPYC).", "search for a cluster's structures on the learned potential PET-OMat-S v1.0.0 (51 atoms): 688 s on 8 vCPUs (AMD EPYC).", "r²SCAN+rVV10 points of a first look at a cluster, in the DFT code, 4 runs (51 atoms): 134 to 346 s each on 8 vCPUs (AMD EPYC, AMD EPYC 9755, Intel Xeon).", "r²SCAN+rVV10 points of a first look at a cluster (first steps chosen on PET-MAD-S v1.6.0, corrected to them), in the DFT code, 2 runs (51 atoms): 156 to 262 s each on 8 vCPUs (AMD EPYC, Intel Xeon).", "r²SCAN+rVV10 points of a first look at a cluster (first steps chosen on PET-OMat-S v1.0.0, corrected to them), in the DFT code, 2 runs (51 atoms): 149 to 152 s each on 8 vCPUs (AMD EPYC).", "r²SCAN+rVV10 points that relax a cluster (first steps chosen on PET-OMat-S v1.0.0, corrected to them), in the DFT code (51 atoms): 277 s on 8 vCPUs (Intel Xeon).", "r²SCAN+rVV10 points that relax a cluster (first steps chosen on PET-MAD-S v1.6.0, corrected to them), in the DFT code (51 atoms): 373 s on 8 vCPUs (Intel Xeon).", "r²SCAN+rVV10 points that relax a cluster, with the search for lower states (first steps chosen on PET-OMat-S v1.0.0, corrected to them), in the DFT code (51 atoms): 193 s on 16 vCPUs (AMD EPYC).", "PBEsol points that relax a cluster, with the search for lower states (first steps chosen on PET-OMat-S v1.0.0, corrected to them), in the DFT code (51 atoms): 211 s on 16 vCPUs (AMD EPYC).", "rev-vdW-DF2 points that relax a cluster, with the search for lower states (first steps chosen on PET-OMat-S v1.0.0, corrected to them), in the DFT code (51 atoms): 118 s on 16 vCPUs (AMD EPYC).", "r²SCAN+rVV10 single points of a cluster lifted off its slab, with the search for lower states, in the DFT code (3 atoms): 2,352 s on 8 vCPUs (AMD EPYC 9755)."]}